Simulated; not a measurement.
{"material": "P4₂/mnm TiO₂(101) on Cmcm BaPdS₂(010)", "family": "junctions of semiconductors and insulators", "design": {"substrate": "BaPdS2", "film": "TiO2", "fit": 1}, "method": "One abrupt interface between two stoichiometric slabs in vacuum, at 0 K, with the film strained to the substrate. Indices are on the axes of each space group's standard setting. Each crystal was relaxed beforehand in r²SCAN+rVV10 in VASP. The learned potential PET-MAD ranked its faces and endings, and with D3 chose the arrangement, and but for magnetic metals and some other magnets set the film's thinning and inner displacements and each slab's far face, which DFT holds as they are. r²SCAN+rVV10 in our DFT code (PAW, 480 eV, dipole correction) relaxed up to 6 Å on each side of the interface, and the same atoms of each slab alone, for up to three pairs of endings. The values are those of the pair with the highest work of separation less the cost of its two cuts, which is the potential's less what the bare slabs gain in DFT. Band edges are those of the unstrained bulk crystals in HSE06, plus any spin–orbit shift from r²SCAN in VASP, lined up by the atoms' potentials in each slab's middle, and followed to the interface along any field there.", "check_against_measurements": {"summary": "The valence offsets were compared with published measurements on 103 pairs, whatever face was measured, and the conduction offsets on 40, many of them derived from measured gaps. They were 0.91 and 0.93 eV off (root mean square). Half of the valence offsets were within 0.38 eV, but 19 missed by over 1 eV, and the worst by 3.9 eV. Sorted afterwards, those with a face that is said to be made neutral by a partly filled plane, or with a warning of a field, did no better than predicting no change, and those with a gap of over 6 eV were about 1.2 eV off. The work and the dipole are unchecked. About a fifth of the library was added after this comparison: most of its magnets, ordered alloys and semimetals, every crystal of over 24 atoms, and those with Pr, Nd or a noble gas.", "properties": {"valence offset": {"bar": "missed, with a mean error in a change of 0.92 eV, against a bar of 0.35 and 1.76 for predicting no change", "least_change_taken_as_resolved": "0.95 eV"}, "conduction offset": {"bar": "missed, with a mean error in a change of 0.70 eV, against a bar of 0.35 and 1.42 for predicting no change", "least_change_taken_as_resolved": "0.95 eV"}}}, "warnings": ["Nothing tests how far the two crystals would react in time, or whether this interface could be grown. Other faces, endings or oxygen contents can give very different values."], "substrate": {"formula": "BaPdS2", "space_group": "Cmcm", "lattice_lengths_A": [6.777, 10.667, 5.605], "face": "(010)", "cells_in_the_ending": 1, "outer_planes_before_relaxing": "Ba, S₂ at 0.6 Å, Pd₂ at 1.6 Å, S₂ at 2.6 Å", "on_the_relaxed_bare_face": "each element's outermost atom lies at a depth of 0.0 Å for Ba, 0.4 Å for S and 1.4 Å for Pd", "hse06_gap_eV": 1.2, "r2scan_rvv10_gap_without_spin_orbit_coupling_eV": 0.33, "spin_orbit_coupling_included": true, "bare_ionisation_energy_eV": 4.15, "bare_electron_affinity_eV": 2.95}, "film": {"formula": "TiO2", "space_group": "P4_2/mnm", "lattice_lengths_A": [4.587, 4.587, 2.957], "face": "(101)", "cells_in_the_ending": 1, "outer_planes_before_relaxing": "O₂, Ti₂ at 0.8 Å, O₂ at 1.5 Å, O₂ at 2.5 Å", "on_the_relaxed_bare_face": "each element's outermost atom lies at a depth of 0.0 Å for O and 0.8 Å for Ti", "note": "The lattice lengths are the unstrained crystal's, and the bare levels the strained film's.", "hse06_gap_eV": 3.37, "r2scan_rvv10_gap_without_spin_orbit_coupling_eV": 2.21, "spin_orbit_coupling_included": false, "bare_ionisation_energy_eV": 7.55, "bare_electron_affinity_eV": 4.18}, "fit": "3 cells of TiO₂(101) on 2 of BaPdS₂(010), with [10-1] along [001], in 76.0 Å² and 224 atoms; the film is strained by +2.7% and −1.5% in the plane and −0.2% along its normal", "values": {"valence_offset_eV": -2.1, "conduction_offset_eV": 0.08, "work_of_separation_J_per_m2": 0.56, "shortest_distance_across_A": 2.63, "interface_dipole_eV": 1.3, "alignment": "between types I and II, as the two conduction edges are nearly level"}, "standard_errors": {}, "definitions": {"valence_offset_eV": "The film's valence edge less the substrate's.", "conduction_offset_eV": "The film's conduction edge less the substrate's.", "work_of_separation_J_per_m2": "The energy to part the interface into two relaxed slabs, with the film still strained.", "shortest_distance_across_A": "The shortest distance between an atom of the substrate and one of the film.", "interface_dipole_eV": "How far joining raises the film's levels against the substrate's, from where a common vacuum level puts them."}, "search": ["the learned potential PET-MAD, with D3's dispersion, relaxed 32 placings, and has a work of separation of 0.68 J/m² for this one", "BaPdS₂ ends, before relaxing and in one cell of its face, in Ba, S₂ at 0.6 Å, Pd₂ at 1.6 Å, S₂ at 2.6 Å", "TiO₂ ends, before relaxing and in one cell of its face, in O₂, Ti₂ at 0.8 Å, O₂ at 1.5 Å, O₂ at 2.5 Å"], "other_endings": [], "bonding": "shortest distance across 2.63 Å (Ti–S, the film's atom first); contacts within 1.17 times their covalent radii and 0.7 Å of both atoms' shortest: Ti–S 1.3 per nm² at 2.63 Å, O–Ba 5.3 per nm² at 2.68–2.81 Å, Ti–Ba 1.3 per nm² at 3.30 Å", "structure": {"cell_A": [[5.605, 0.0, 0.0], [0.0, 13.554, 0.0], [0.0, 0.0, 60.48]], "symbols": "Ba S S Pd Pd S S Ba Ba S S Pd Pd S S Ba Ba S S Pd Pd S S Ba Ba S S Pd Pd S S Ba Ba S S Pd Pd S S Ba Ba S S Pd Pd S S Ba Ba S S Pd Pd S S Ba Ba S S Pd Pd S S Ba Ba S S Pd Pd S S Ba Ba S S Pd Pd S S Ba O O Ti Ti O O O O Ti Ti O O O O Ti Ti O O O O Ti Ti O O O O Ti Ti O O O O Ti Ti O O O O Ti Ti O O O O Ti Ti O O O O Ti Ti O O O O Ti Ti O O O O Ti Ti O O O O Ti Ti O O O O Ti Ti O O O O Ti Ti O O O O Ti Ti O O O O Ti Ti O O O O Ti Ti O O O O Ti Ti O O O O Ti Ti O O O O Ti Ti O O O O Ti Ti O O O O Ti Ti O O O O Ti Ti O O O O Ti Ti O O", "substrate_atoms": 80, "positions_from_the_learned_potential_A": [[1.4, 3.39, 7.61], [4.2, 1.62, 7.94], [4.2, 5.17, 7.94], [2.81, 0.01, 8.99], [5.6, 0.01, 8.99], [1.4, 5.17, 10.06], [1.4, 1.62, 10.06], [4.21, 3.39, 10.64], [1.4, 0.0, 12.76], [4.2, 5.0, 13.34], [4.2, 1.78, 13.34], [2.8, 3.39, 14.37], [0.0, 3.39, 14.37], [1.4, 1.78, 15.4], [1.4, 5.0, 15.4], [4.2, 0.0, 15.97], [1.4, 3.39, 18.1], [4.2, 1.61, 18.67], [4.2, 5.17, 18.67], [2.8, 0.0, 19.7], [0.0, 0.0, 19.7], [1.4, 5.17, 20.73], [1.4, 1.61, 20.73], [4.2, 3.39, 21.31], [1.4, 0.0, 23.43], [4.2, 5.0, 24.01], [4.2, 1.78, 24.01], [2.8, 3.39, 25.04], [0.0, 3.39, 25.04], [1.4, 1.78, 26.06], [1.4, 5.0, 26.06], [4.2, 0.0, 26.64], [1.41, 3.27, 28.85], [4.2, 1.56, 29.49], [4.22, 5.1, 29.16], [2.8, 13.48, 30.57], [0.0, 13.48, 30.57], [1.43, 5.25, 31.37], [1.41, 1.45, 31.82], [4.22, 3.65, 31.79], [1.4, 10.17, 7.61], [4.2, 8.39, 7.94], [4.2, 11.95, 7.94], [2.81, 6.78, 8.99], [5.6, 6.78, 8.99], [1.4, 11.95, 10.06], [1.4, 8.4, 10.06], [4.21, 10.17, 10.64], [1.4, 6.78, 12.76], [4.2, 11.77, 13.34], [4.2, 8.56, 13.34], [2.8, 10.17, 14.37], [0.0, 10.17, 14.37], [1.4, 8.56, 15.4], [1.4, 11.77, 15.4], [4.2, 6.78, 15.97], [1.4, 10.17, 18.1], [4.2, 8.39, 18.67], [4.2, 11.95, 18.67], [2.8, 6.78, 19.7], [0.0, 6.78, 19.7], [1.4, 11.95, 20.73], [1.4, 8.39, 20.73], [4.2, 10.17, 21.31], [1.4, 6.78, 23.43], [4.2, 11.77, 24.01], [4.2, 8.56, 24.01], [2.8, 10.17, 25.04], [0.0, 10.17, 25.04], [1.4, 8.56, 26.06], [1.4, 11.77, 26.06], [4.2, 6.78, 26.64], [1.4, 10.22, 28.75], [4.22, 8.41, 29.24], [4.2, 11.94, 29.43], [2.82, 6.76, 30.22], [0.01, 6.75, 30.22], [1.38, 11.81, 31.44], [1.41, 8.3, 31.19], [4.17, 9.89, 31.98], [0.34, 11.02, 52.87], [3.15, 10.75, 52.87], [1.7, 9.99, 52.07], [4.5, 11.77, 52.07], [2.85, 12.94, 51.41], [0.05, 13.35, 51.41], [4.36, 11.07, 50.41], [1.55, 10.7, 50.41], [5.58, 9.64, 49.72], [2.77, 12.13, 49.71], [1.26, 12.95, 48.92], [4.06, 13.34, 48.92], [2.75, 11.12, 47.97], [5.55, 10.66, 47.97], [4.05, 9.76, 47.19], [1.24, 12.02, 47.19], [5.28, 12.91, 46.44], [2.47, 13.38, 46.44], [1.17, 11.12, 45.47], [3.98, 10.66, 45.47], [2.4, 9.76, 44.71], [5.2, 12.02, 44.71], [3.63, 12.91, 43.96], [0.82, 13.38, 43.96], [5.13, 11.12, 42.99], [2.34, 10.66, 42.99], [0.76, 9.76, 42.23], [3.56, 12.02, 42.23], [1.98, 12.91, 41.48], [4.78, 13.38, 41.48], [3.49, 11.12, 40.51], [0.69, 10.66, 40.51], [4.72, 9.76, 39.75], [1.91, 12.02, 39.75], [0.4, 12.91, 38.95], [3.18, 13.37, 38.96], [1.91, 11.08, 38.01], [4.7, 10.67, 38.01], [3.21, 9.86, 37.27], [0.44, 11.96, 37.22], [4.38, 12.94, 36.59], [1.57, 13.34, 36.44], [0.28, 11.06, 35.54], [3.09, 10.67, 35.51], [1.41, 9.53, 34.9], [4.2, 12.21, 34.98], [2.8, 12.93, 34.06], [5.57, 13.2, 34.1], [0.34, 1.99, 52.87], [3.15, 1.71, 52.87], [1.7, 0.96, 52.07], [4.5, 2.74, 52.07], [2.85, 3.9, 51.41], [0.05, 4.31, 51.41], [4.36, 2.03, 50.41], [1.55, 1.67, 50.41], [5.58, 0.6, 49.72], [2.77, 3.09, 49.71], [1.26, 3.91, 48.92], [4.06, 4.3, 48.92], [2.75, 2.08, 47.97], [5.55, 1.62, 47.97], [4.05, 0.72, 47.19], [1.24, 2.98, 47.19], [5.28, 3.88, 46.44], [2.47, 4.34, 46.44], [1.17, 2.08, 45.47], [3.98, 1.62, 45.47], [2.4, 0.72, 44.71], [5.2, 2.98, 44.71], [3.63, 3.88, 43.96], [0.82, 4.34, 43.96], [5.13, 2.08, 42.99], [2.34, 1.62, 42.99], [0.76, 0.72, 42.23], [3.56, 2.98, 42.23], [1.98, 3.88, 41.48], [4.78, 4.34, 41.48], [3.49, 2.08, 40.51], [0.69, 1.62, 40.51], [4.72, 0.72, 39.75], [1.91, 2.98, 39.75], [0.4, 3.87, 38.95], [3.18, 4.35, 38.95], [1.9, 2.03, 38.03], [4.67, 1.63, 38.01], [3.1, 0.75, 37.25], [0.37, 2.82, 37.26], [4.39, 3.91, 36.61], [1.58, 4.28, 36.46], [0.25, 2.04, 35.54], [3.1, 1.62, 35.53], [1.43, 0.49, 34.63], [4.19, 3.09, 35.05], [2.83, 3.9, 34.04], [5.57, 4.15, 34.06], [0.34, 6.51, 52.87], [3.15, 6.23, 52.87], [1.7, 5.47, 52.07], [4.5, 7.26, 52.07], [2.85, 8.42, 51.41], [0.05, 8.83, 51.41], [4.36, 6.55, 50.41], [1.55, 6.18, 50.41], [5.58, 5.12, 49.72], [2.77, 7.61, 49.71], [1.26, 8.43, 48.92], [4.06, 8.82, 48.92], [2.75, 6.6, 47.97], [5.55, 6.14, 47.97], [4.05, 5.24, 47.19], [1.24, 7.5, 47.19], [5.28, 8.4, 46.44], [2.47, 8.86, 46.44], [1.17, 6.6, 45.47], [3.98, 6.14, 45.47], [2.4, 5.24, 44.71], [5.2, 7.5, 44.71], [3.63, 8.4, 43.96], [0.82, 8.86, 43.96], [5.13, 6.6, 42.99], [2.34, 6.14, 42.99], [0.76, 5.24, 42.23], [3.56, 7.5, 42.23], [1.98, 8.4, 41.48], [4.78, 8.86, 41.48], [3.49, 6.6, 40.51], [0.69, 6.14, 40.51], [4.72, 5.24, 39.75], [1.91, 7.5, 39.75], [0.39, 8.38, 38.94], [3.19, 8.86, 38.94], [1.89, 6.55, 38.01], [4.68, 6.16, 38.0], [3.14, 5.33, 37.24], [0.37, 7.36, 37.23], [4.39, 8.42, 36.52], [1.59, 8.78, 36.51], [0.28, 6.56, 35.48], [3.1, 6.15, 35.48], [1.42, 4.96, 34.79], [4.21, 7.67, 34.91], [2.85, 8.55, 34.02], [5.57, 8.81, 34.03]], "relaxed_positions_A": [[1.4, 3.39, 7.61], [4.2, 1.62, 7.94], [4.2, 5.17, 7.94], [2.81, 0.01, 8.99], [5.6, 0.01, 8.99], [1.4, 5.17, 10.06], [1.4, 1.62, 10.06], [4.21, 3.39, 10.64], [1.4, 0.0, 12.76], [4.2, 5.0, 13.34], [4.2, 1.78, 13.34], [2.8, 3.39, 14.37], [0.0, 3.39, 14.37], [1.4, 1.78, 15.4], [1.4, 5.0, 15.4], [4.2, 0.0, 15.97], [1.4, 3.39, 18.1], [4.2, 1.61, 18.67], [4.2, 5.17, 18.67], [2.8, 0.0, 19.7], [0.0, 0.0, 19.7], [1.4, 5.17, 20.73], [1.4, 1.61, 20.73], [4.2, 3.39, 21.31], [1.4, 0.0, 23.43], [4.2, 5.0, 24.01], [4.2, 1.78, 24.01], [2.8, 3.39, 25.04], [0.0, 3.39, 25.04], [1.4, 1.78, 26.06], [1.4, 5.0, 26.06], [4.2, 0.0, 26.64], [1.42, 3.33, 28.8], [4.21, 1.53, 29.55], [4.22, 5.07, 29.16], [2.81, 13.46, 30.65], [0.02, 13.47, 30.65], [1.43, 5.23, 31.39], [1.43, 1.43, 31.99], [4.23, 3.64, 31.78], [1.4, 10.17, 7.61], [4.2, 8.39, 7.94], [4.2, 11.95, 7.94], [2.81, 6.78, 8.99], [5.6, 6.78, 8.99], [1.4, 11.95, 10.06], [1.4, 8.4, 10.06], [4.21, 10.17, 10.64], [1.4, 6.78, 12.76], [4.2, 11.77, 13.34], [4.2, 8.56, 13.34], [2.8, 10.17, 14.37], [0.0, 10.17, 14.37], [1.4, 8.56, 15.4], [1.4, 11.77, 15.4], [4.2, 6.78, 15.97], [1.4, 10.17, 18.1], [4.2, 8.39, 18.67], [4.2, 11.95, 18.67], [2.8, 6.78, 19.7], [0.0, 6.78, 19.7], [1.4, 11.95, 20.73], [1.4, 8.39, 20.73], [4.2, 10.17, 21.31], [1.4, 6.78, 23.43], [4.2, 11.77, 24.01], [4.2, 8.56, 24.01], [2.8, 10.17, 25.04], [0.0, 10.17, 25.04], [1.4, 8.56, 26.06], [1.4, 11.77, 26.06], [4.2, 6.78, 26.64], [1.41, 10.21, 28.75], [4.22, 8.37, 29.24], [4.22, 11.97, 29.5], [2.83, 6.73, 30.23], [0.01, 6.72, 30.23], [1.4, 11.75, 31.47], [1.41, 8.29, 31.17], [4.19, 9.86, 31.92], [0.35, 11.03, 52.84], [3.15, 10.75, 52.84], [1.7, 10.0, 52.04], [4.5, 11.78, 52.04], [2.86, 12.95, 51.38], [0.05, 13.36, 51.38], [4.36, 11.08, 50.38], [1.56, 10.71, 50.38], [5.58, 9.65, 49.68], [2.78, 12.14, 49.68], [1.26, 12.96, 48.89], [4.07, 13.35, 48.89], [2.75, 11.12, 47.94], [5.55, 10.67, 47.93], [4.05, 9.77, 47.16], [1.25, 12.03, 47.16], [5.28, 12.92, 46.41], [2.47, 13.39, 46.4], [1.18, 11.13, 45.43], [3.98, 10.66, 45.44], [2.41, 9.77, 44.68], [5.21, 12.03, 44.68], [3.63, 12.92, 43.93], [0.83, 13.39, 43.92], [5.14, 11.13, 42.96], [2.34, 10.66, 42.96], [0.76, 9.77, 42.2], [3.56, 12.03, 42.2], [1.99, 12.92, 41.45], [4.79, 13.39, 41.44], [3.49, 11.13, 40.48], [0.69, 10.66, 40.48], [4.72, 9.77, 39.72], [1.91, 12.03, 39.72], [0.39, 12.92, 38.95], [3.18, 13.38, 38.96], [1.9, 11.09, 38.0], [4.69, 10.68, 38.0], [3.2, 9.86, 37.25], [0.44, 12.0, 37.18], [4.37, 12.95, 36.57], [1.56, 13.36, 36.46], [0.29, 11.08, 35.53], [3.1, 10.67, 35.52], [1.4, 9.55, 34.87], [4.17, 12.21, 34.94], [2.77, 12.96, 34.1], [5.54, 13.21, 34.08], [0.35, 2.0, 52.84], [3.15, 1.72, 52.84], [1.7, 0.96, 52.04], [4.5, 2.75, 52.04], [2.86, 3.91, 51.38], [0.05, 4.32, 51.38], [4.36, 2.04, 50.38], [1.56, 1.68, 50.38], [5.58, 0.61, 49.68], [2.78, 3.1, 49.68], [1.26, 3.92, 48.89], [4.07, 4.31, 48.89], [2.75, 2.09, 47.94], [5.55, 1.63, 47.93], [4.05, 0.73, 47.16], [1.25, 2.99, 47.16], [5.28, 3.89, 46.41], [2.47, 4.35, 46.4], [1.18, 2.09, 45.43], [3.98, 1.63, 45.44], [2.41, 0.73, 44.68], [5.21, 2.99, 44.68], [3.63, 3.89, 43.93], [0.83, 4.35, 43.92], [5.14, 2.09, 42.96], [2.34, 1.63, 42.96], [0.76, 0.73, 42.2], [3.56, 2.99, 42.2], [1.99, 3.89, 41.45], [4.79, 4.35, 41.44], [3.49, 2.09, 40.48], [0.69, 1.63, 40.48], [4.72, 0.73, 39.72], [1.91, 2.99, 39.72], [0.39, 3.89, 38.94], [3.18, 4.35, 38.95], [1.9, 2.05, 38.01], [4.69, 1.63, 38.01], [3.05, 0.73, 37.2], [0.36, 2.82, 37.25], [4.39, 3.91, 36.59], [1.58, 4.29, 36.44], [0.25, 2.04, 35.52], [3.11, 1.63, 35.52], [1.38, 0.57, 34.48], [4.19, 3.09, 35.03], [2.83, 3.91, 34.05], [5.57, 4.16, 34.06], [0.35, 6.51, 52.84], [3.15, 6.24, 52.84], [1.7, 5.48, 52.04], [4.5, 7.26, 52.04], [2.86, 8.43, 51.38], [0.05, 8.84, 51.38], [4.36, 6.56, 50.38], [1.56, 6.19, 50.38], [5.58, 5.13, 49.68], [2.78, 7.62, 49.68], [1.26, 8.44, 48.89], [4.07, 8.83, 48.89], [2.75, 6.61, 47.94], [5.55, 6.15, 47.93], [4.05, 5.25, 47.16], [1.25, 7.51, 47.16], [5.28, 8.4, 46.41], [2.47, 8.87, 46.4], [1.18, 6.61, 45.43], [3.98, 6.15, 45.44], [2.41, 5.25, 44.68], [5.21, 7.51, 44.68], [3.63, 8.4, 43.93], [0.83, 8.87, 43.92], [5.14, 6.61, 42.96], [2.34, 6.15, 42.96], [0.76, 5.25, 42.2], [3.56, 7.51, 42.2], [1.99, 8.4, 41.45], [4.79, 8.87, 41.44], [3.49, 6.61, 40.48], [0.69, 6.15, 40.48], [4.72, 5.25, 39.72], [1.91, 7.51, 39.72], [0.39, 8.39, 38.94], [3.19, 8.85, 38.94], [1.88, 6.56, 38.0], [4.67, 6.16, 37.99], [3.1, 5.32, 37.21], [0.35, 7.37, 37.2], [4.38, 8.42, 36.51], [1.57, 8.8, 36.49], [0.3, 6.57, 35.49], [3.12, 6.16, 35.49], [1.41, 4.97, 34.73], [4.2, 7.67, 34.88], [2.86, 8.57, 34.03], [5.57, 8.8, 34.03]], "largest_force_eV_per_A": 0.038}, "run_times": ["structure search with the learned potential PET-MAD and D3 (224 atoms): 383 s on 16 vCPUs (AMD EPYC).", "r²SCAN+rVV10 potentials and edges of a bulk crystal in our DFT code, 2 runs (6 to 8 atoms): 4 to 9 s each on 16 vCPUs (AMD EPYC, Intel Xeon).", "HSE06 band edges of a bulk crystal in our DFT code, 2 runs (6 to 8 atoms): 6 to 12 s each on 16 vCPUs (AMD EPYC).", "r²SCAN+rVV10 relaxation of a slab in our DFT code, 3 runs (80 to 224 atoms): 147 to 2,313 s each on 16 vCPUs (Intel Xeon).", "r²SCAN+rVV10 single point of a slab in our DFT code, 3 runs (80 to 224 atoms): 85 to 593 s each on 16 vCPUs (Intel Xeon)."]}